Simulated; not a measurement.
{"material": "C2/m As₂Te₃(001) on Amm2 SrNb₆O₁₆(010)", "family": "junctions of semiconductors and insulators", "design": {"substrate": "SrNb6O16", "film": "As2Te3", "fit": 1}, "method": "One abrupt interface between two stoichiometric slabs in vacuum, at 0 K, with the film strained to the substrate. Indices are on the axes of each space group's standard setting. Each crystal was relaxed beforehand in r²SCAN+rVV10 in VASP. The learned potential PET-MAD ranked its faces and endings, and with D3 chose the arrangement, and but for magnetic metals and some other magnets set the film's thinning and inner displacements and each slab's far face, which DFT holds as they are. r²SCAN+rVV10 in our DFT code (PAW, 480 eV, dipole correction) relaxed up to 6 Å on each side of the interface, and the same atoms of each slab alone, for up to three pairs of endings. The values are those of the pair with the highest work of separation less the cost of its two cuts, which is the potential's less what the bare slabs gain in DFT. Band edges are those of the unstrained bulk crystals in HSE06, plus any spin–orbit shift from r²SCAN in VASP, lined up by the atoms' potentials in each slab's middle, and followed to the interface along any field there.", "check_against_measurements": {"summary": "The valence offsets were compared with published measurements on 103 pairs, whatever face was measured, and the conduction offsets on 40, many of them derived from measured gaps. They were 0.91 and 0.93 eV off (root mean square). Half of the valence offsets were within 0.38 eV, but 19 missed by over 1 eV, and the worst by 3.9 eV. Sorted afterwards, those with a face that is said to be made neutral by a partly filled plane, or with a warning of a field, did no better than predicting no change, and those with a gap of over 6 eV were about 1.2 eV off. The work and the dipole are unchecked. About a fifth of the library was added after this comparison: most of its magnets, ordered alloys and semimetals, every crystal of over 24 atoms, and those with Pr, Nd or a noble gas.", "properties": {"valence offset": {"bar": "missed, with a mean error in a change of 0.92 eV, against a bar of 0.35 and 1.76 for predicting no change", "least_change_taken_as_resolved": "0.95 eV"}, "conduction offset": {"bar": "missed, with a mean error in a change of 0.70 eV, against a bar of 0.35 and 1.42 for predicting no change", "least_change_taken_as_resolved": "0.95 eV"}}}, "known_limit": "Our DFT code often warns that a k-mesh, which is shifted off Γ, lacks the crystal's symmetry. For 107 bulk crystals with that warning, the HSE06 gaps were within 0.1 eV of VASP's. Its effect on the slabs is untested.", "warnings": ["Spin–orbit coupling may close or invert As₂Te₃'s gap, which these edges don't allow for, so they may be out by a few tenths of an eV.", "Nothing tests how far the two crystals would react in time, or whether this interface could be grown. Other faces, endings or oxygen contents can give very different values."], "caution": "Some of these results are doubtful; see the notes after them.", "substrate": {"formula": "SrNb6O16", "space_group": "Amm2", "lattice_lengths_A": [3.858, 10.317, 14.805], "face": "(010)", "cells_in_the_ending": 1, "outer_planes_before_relaxing": "O₂, Nb₂O₃ at 0.6 Å, Nb₂O₃ at 1.9 Å, O₃ at 2.5 Å (the cut goes through a plane of O₃, and leaves it partly filled, with O₂)", "on_the_relaxed_bare_face": "each element's outermost atom lies at a depth of 0.0 Å for O, 0.8 Å for Nb and 4.2 Å for Sr", "hse06_gap_eV": 3.14, "r2scan_rvv10_gap_without_spin_orbit_coupling_eV": 2.19, "spin_orbit_coupling_included": true, "bare_ionisation_energy_eV": 8.37, "bare_electron_affinity_eV": 5.23}, "film": {"formula": "As2Te3", "space_group": "C2/m", "lattice_lengths_A": [14.653, 4.022, 10.022], "face": "(001)", "cells_in_the_ending": 1, "outer_planes_before_relaxing": "As, Te at 1.0 Å, Te at 1.5 Å, As at 3.0 Å", "on_the_relaxed_bare_face": "each element's outermost atom lies at a depth of 0.0 Å for As and 0.8 Å for Te", "note": "The lattice lengths are the unstrained crystal's, and the bare levels the strained film's.", "hse06_gap_eV": 0.67, "r2scan_rvv10_gap_without_spin_orbit_coupling_eV": 0.57, "spin_orbit_coupling_included": true, "bare_ionisation_energy_eV": 4.79, "bare_electron_affinity_eV": 4.12}, "fit": "2 cells of As₂Te₃(001) on 1 of SrNb₆O₁₆(010), with [010] along [100], in 57.1 Å² and 152 atoms; the film is strained by +1.0% and −4.1% in the plane and +2.5% along its normal", "values": {"valence_offset_eV": 2.74, "conduction_offset_eV": 0.26, "work_of_separation_J_per_m2": 0.49, "shortest_distance_across_A": 1.78, "interface_dipole_eV": -0.84, "alignment": "staggered (type II), with the lower conduction edge in SrNb₆O₁₆ and the higher valence edge in As₂Te₃"}, "standard_errors": {"valence_offset_eV": 0.2, "conduction_offset_eV": 0.2, "interface_dipole_eV": 0.2}, "definitions": {"valence_offset_eV": "The film's valence edge less the substrate's.", "conduction_offset_eV": "The film's conduction edge less the substrate's.", "work_of_separation_J_per_m2": "The energy to part the interface into two relaxed slabs, with the film still strained.", "shortest_distance_across_A": "The shortest distance between an atom of the substrate and one of the film.", "interface_dipole_eV": "How far joining raises the film's levels against the substrate's, from where a common vacuum level puts them.", "standard_errors": "Rough allowances for tied endings, a field in a slab, charge in r²SCAN's bands or a semimetal's gap on the k-mesh. They aren't statistical, and leave out the method's own error."}, "search": ["the learned potential PET-MAD, with D3's dispersion, relaxed 32 placings of 2 pairs of endings, and has a work of separation of 0.61 J/m² for this one", "SrNb₆O₁₆ ends, before relaxing and in one cell of its face, in O₂, Nb₂O₃ at 0.6 Å, Nb₂O₃ at 1.9 Å, O₃ at 2.5 Å (the cut goes through a plane of O₃, and leaves it partly filled, with O₂)", "As₂Te₃ ends, before relaxing and in one cell of its face, in As, Te at 1.0 Å, Te at 1.5 Å, As at 3.0 Å"], "other_endings": ["in the same DFT with SrNb₆O₁₆ ending in O, SrNb₂O₄ at 1.3 Å, O₃ at 2.7 Å (the cut goes through a plane of O₃, and leaves it partly filled, with O), which ranks 0.11 J/m² behind: valence offset +2.22 eV, conduction offset −0.26 eV, dipole −0.57 eV and work of separation 0.40 J/m², with a bare ionisation energy of 7.58 eV for SrNb₆O₁₆ and As–Nb nearest across (its joined cell's furthest atom, of Sr, moved 0.56 Å)"], "bonding": "shortest distance across 1.78 Å (As–O, the film's atom first); contacts within 1.17 times their covalent radii and 0.7 Å of both atoms' shortest: As–O 1.8 per nm² at 1.78 Å, Te–Nb 3.5 per nm² at 3.09–3.38 Å", "structure": {"cell_A": [[3.858, 0.0, 0.0], [0.0, 14.805, 0.0], [0.0, 0.0, 64.8]], "symbols": "O Sr Nb Nb O O O O O O O O Nb Nb O O O O Nb Nb O O O O Sr Nb Nb O O O O O O O O Nb Nb O O O O Nb Nb O O O O Sr Nb Nb O O O O O O O O Nb Nb O O O O Nb Nb O O O O Sr Nb Nb O O O O O O O O Nb Nb O O O O Nb Nb O O O As Te Te As Te Te As Te Te As As Te Te As Te Te As Te Te As As Te Te As Te Te As Te Te As As Te Te As Te Te As Te Te As As Te Te As Te Te As Te Te As As Te Te As Te Te As Te Te As", "substrate_atoms": 92, "positions_from_the_learned_potential_A": [[1.88, 4.42, 6.84], [3.81, 14.71, 8.71], [1.95, 2.94, 7.91], [1.77, 5.99, 8.21], [3.84, 2.37, 7.55], [3.8, 5.82, 8.04], [1.9, 7.83, 8.01], [1.89, 13.29, 8.34], [1.93, 4.09, 9.34], [1.89, 1.36, 9.23], [1.92, 10.43, 9.34], [3.83, 12.46, 10.01], [1.87, 12.25, 9.85], [2.07, 8.61, 9.84], [0.02, 8.45, 9.96], [1.9, 6.43, 10.13], [1.91, 14.03, 11.12], [3.81, 1.2, 11.02], [1.78, 1.2, 11.23], [2.03, 4.88, 11.4], [0.01, 5.12, 11.45], [1.94, 3.05, 11.78], [1.92, 8.69, 11.81], [1.92, 11.68, 11.92], [0.0, 7.4, 13.15], [1.93, 10.23, 13.15], [1.93, 13.39, 13.15], [0.0, 10.0, 13.15], [0.0, 13.27, 13.15], [1.93, 0.62, 13.15], [1.93, 5.73, 13.15], [1.93, 11.66, 14.44], [1.93, 8.65, 14.47], [1.93, 3.18, 14.67], [0.0, 5.34, 14.92], [1.93, 5.0, 15.03], [1.93, 1.25, 15.08], [0.0, 1.27, 15.08], [1.93, 13.99, 15.14], [1.93, 6.59, 16.33], [0.0, 8.67, 16.38], [1.93, 8.65, 16.39], [1.93, 12.4, 16.44], [0.0, 12.74, 16.54], [1.93, 10.58, 16.8], [1.93, 1.25, 17.0], [1.93, 4.26, 17.02], [0.0, 14.8, 18.31], [1.93, 2.82, 18.31], [1.93, 5.99, 18.31], [0.0, 2.59, 18.31], [0.0, 5.86, 18.31], [1.93, 8.02, 18.31], [1.93, 13.13, 18.31], [1.93, 4.26, 19.6], [1.93, 1.25, 19.63], [1.93, 10.58, 19.83], [0.0, 12.74, 20.08], [1.93, 12.4, 20.19], [1.93, 8.65, 20.23], [0.0, 8.67, 20.24], [1.93, 6.59, 20.3], [1.93, 13.99, 21.48], [0.0, 1.27, 21.54], [1.93, 1.25, 21.55], [1.93, 5.0, 21.59], [0.0, 5.34, 21.7], [1.93, 3.18, 22.04], [1.93, 8.7, 22.19], [1.93, 11.65, 22.22], [0.01, 7.4, 23.31], [2.0, 10.25, 23.44], [1.8, 13.47, 23.52], [0.01, 9.98, 23.62], [3.85, 13.27, 23.5], [1.92, 0.65, 23.56], [1.93, 5.83, 23.39], [1.9, 11.69, 24.77], [1.93, 8.5, 24.8], [1.93, 3.23, 25.64], [0.0, 5.2, 25.0], [1.93, 5.04, 25.21], [2.09, 1.26, 25.55], [0.03, 1.32, 25.39], [1.93, 13.97, 25.56], [1.93, 6.33, 26.55], [0.01, 8.3, 26.99], [1.92, 8.42, 26.63], [1.91, 12.24, 26.69], [0.0, 12.41, 26.96], [1.94, 10.3, 26.9], [1.97, 1.06, 27.49], [1.92, 0.14, 57.96], [0.0, 9.99, 57.08], [3.85, 13.84, 56.48], [1.92, 9.19, 55.08], [1.93, 11.67, 53.98], [3.86, 8.16, 53.26], [3.85, 10.64, 52.15], [3.85, 13.39, 50.68], [1.92, 9.82, 50.17], [1.92, 12.26, 49.16], [3.85, 8.32, 47.79], [3.86, 10.77, 46.8], [3.85, 14.6, 46.27], [1.92, 9.96, 44.8], [1.93, 12.47, 43.72], [3.86, 8.94, 43.0], [3.85, 11.46, 41.91], [3.85, 14.21, 40.44], [1.92, 10.63, 39.93], [1.92, 13.08, 38.92], [3.85, 9.14, 37.55], [3.86, 11.59, 36.56], [1.92, 8.01, 36.03], [1.92, 10.78, 34.56], [1.92, 13.26, 33.5], [3.86, 9.68, 32.81], [3.85, 12.1, 31.52], [0.0, 0.08, 30.24], [1.92, 11.26, 29.73], [1.93, 14.41, 28.49], [3.85, 7.54, 57.96], [1.93, 2.59, 57.08], [1.92, 6.44, 56.48], [3.85, 1.79, 55.08], [3.86, 4.27, 53.98], [1.93, 0.76, 53.26], [1.92, 3.24, 52.15], [1.92, 5.99, 50.68], [3.85, 2.41, 50.17], [3.85, 4.86, 49.16], [1.92, 0.92, 47.79], [1.93, 3.37, 46.8], [1.92, 7.2, 46.27], [3.85, 2.56, 44.8], [3.86, 5.07, 43.72], [1.93, 1.53, 43.0], [1.92, 4.05, 41.91], [1.92, 6.81, 40.44], [3.85, 3.23, 39.93], [3.85, 5.68, 38.92], [1.92, 1.74, 37.55], [1.93, 4.19, 36.56], [3.85, 0.61, 36.03], [3.85, 3.37, 34.56], [3.86, 5.8, 33.4], [1.93, 2.25, 32.82], [1.92, 4.63, 31.61], [1.93, 7.35, 29.87], [0.0, 3.66, 29.74], [0.0, 6.0, 28.63]], "relaxed_positions_A": [[1.88, 4.42, 6.84], [3.81, 14.71, 8.71], [1.95, 2.94, 7.91], [1.77, 5.99, 8.21], [3.84, 2.37, 7.55], [3.8, 5.82, 8.04], [1.9, 7.83, 8.01], [1.89, 13.29, 8.34], [1.93, 4.09, 9.34], [1.89, 1.36, 9.23], [1.92, 10.43, 9.34], [3.83, 12.46, 10.01], [1.87, 12.25, 9.85], [2.07, 8.61, 9.84], [0.02, 8.45, 9.96], [1.9, 6.43, 10.13], [1.91, 14.03, 11.12], [3.81, 1.2, 11.02], [1.78, 1.2, 11.23], [2.03, 4.88, 11.4], [0.01, 5.12, 11.45], [1.94, 3.05, 11.78], [1.92, 8.69, 11.81], [1.92, 11.68, 11.92], [0.0, 7.4, 13.15], [1.93, 10.23, 13.15], [1.93, 13.39, 13.15], [0.0, 10.0, 13.15], [0.0, 13.27, 13.15], [1.93, 0.62, 13.15], [1.93, 5.73, 13.15], [1.93, 11.66, 14.44], [1.93, 8.65, 14.47], [1.93, 3.18, 14.67], [0.0, 5.34, 14.92], [1.93, 5.0, 15.03], [1.93, 1.25, 15.08], [0.0, 1.27, 15.08], [1.93, 13.99, 15.14], [1.93, 6.59, 16.33], [0.0, 8.67, 16.38], [1.93, 8.65, 16.39], [1.93, 12.4, 16.44], [0.0, 12.74, 16.54], [1.93, 10.58, 16.8], [1.93, 1.25, 17.0], [1.93, 4.26, 17.02], [0.0, 14.8, 18.31], [1.93, 2.82, 18.31], [1.93, 5.99, 18.31], [0.0, 2.59, 18.31], [0.0, 5.86, 18.31], [1.93, 8.02, 18.31], [1.93, 13.13, 18.31], [1.93, 4.26, 19.6], [1.93, 1.25, 19.63], [1.93, 10.58, 19.83], [0.0, 12.74, 20.08], [1.93, 12.4, 20.19], [1.93, 8.65, 20.23], [0.0, 8.67, 20.24], [1.93, 6.59, 20.3], [1.93, 13.99, 21.48], [0.0, 1.27, 21.54], [1.93, 1.25, 21.55], [1.93, 5.0, 21.59], [0.0, 5.34, 21.7], [1.93, 3.18, 22.02], [1.93, 8.71, 22.16], [1.92, 11.66, 22.2], [0.01, 7.41, 23.36], [2.0, 10.25, 23.46], [1.8, 13.46, 23.52], [0.01, 9.99, 23.6], [3.85, 13.28, 23.48], [1.92, 0.65, 23.54], [1.93, 5.85, 23.36], [1.91, 11.69, 24.76], [1.93, 8.54, 24.78], [1.92, 3.21, 25.66], [-0.0, 5.14, 24.9], [1.93, 5.02, 25.18], [2.07, 1.25, 25.57], [0.02, 1.28, 25.38], [1.92, 13.97, 25.53], [1.93, 6.34, 26.45], [0.0, 8.3, 26.97], [1.93, 8.46, 26.64], [1.85, 12.27, 26.71], [-0.01, 12.46, 26.93], [1.93, 10.3, 26.88], [1.97, 1.0, 27.48], [1.93, 0.18, 57.88], [0.01, 10.03, 57.0], [3.86, 13.88, 56.4], [1.93, 9.23, 54.99], [1.93, 11.71, 53.89], [3.86, 8.2, 53.17], [3.86, 10.68, 52.06], [3.86, 13.43, 50.59], [1.93, 9.85, 50.09], [1.93, 12.3, 49.08], [3.86, 8.36, 47.7], [3.86, 10.81, 46.71], [3.86, 14.64, 46.18], [1.93, 10.0, 44.72], [1.93, 12.51, 43.64], [3.86, 8.97, 42.91], [3.86, 11.5, 41.82], [3.86, 14.25, 40.35], [1.93, 10.67, 39.84], [1.93, 13.12, 38.84], [3.86, 9.18, 37.46], [3.86, 11.63, 36.47], [1.93, 8.05, 35.94], [1.93, 10.81, 34.47], [1.93, 13.27, 33.38], [3.86, 9.73, 32.71], [3.86, 12.15, 31.49], [0.01, 0.15, 30.24], [1.93, 11.28, 29.63], [1.94, 14.36, 28.53], [3.86, 7.58, 57.88], [1.94, 2.63, 57.0], [1.93, 6.48, 56.4], [3.86, 1.83, 54.99], [3.86, 4.3, 53.89], [1.93, 0.8, 53.17], [1.93, 3.27, 52.06], [1.93, 6.03, 50.59], [3.86, 2.45, 50.09], [3.86, 4.9, 49.08], [1.93, 0.96, 47.7], [1.93, 3.41, 46.71], [1.93, 7.23, 46.18], [3.86, 2.59, 44.72], [3.86, 5.11, 43.64], [1.93, 1.57, 42.91], [1.93, 4.09, 41.82], [1.93, 6.85, 40.35], [3.86, 3.27, 39.84], [3.86, 5.72, 38.84], [1.93, 1.78, 37.46], [1.93, 4.23, 36.47], [3.86, 0.65, 35.94], [3.86, 3.41, 34.47], [3.86, 5.79, 33.23], [1.93, 2.25, 32.76], [1.93, 4.6, 31.5], [1.93, 7.31, 29.82], [0.0, 3.62, 29.62], [0.0, 5.95, 28.55]], "largest_force_eV_per_A": 0.043}, "notes_on_the_results": {"warnings": ["SrNb₆O₁₆'s bare levels, and so the dipole, are those of its partly filled plane, and may be far from a real surface's. So may the line-up, where the crystals hardly bond.", "In r²SCAN's narrower gaps the two crystals' bands overlap, so charge that passes between them may make the offsets too small."]}, "run_times": ["structure search with the learned potential PET-MAD and D3 (152 atoms): 646 s on 16 vCPUs (AMD EPYC).", "r²SCAN+rVV10 potentials and edges of a bulk crystal in our DFT code, 2 runs (10 to 23 atoms): 6 to 10 s each on 16 vCPUs (AMD EPYC).", "HSE06 band edges of a bulk crystal in our DFT code (23 atoms): 8 s on 60 vCPUs (AMD EPYC).", "HSE06 band edges of a bulk crystal in our DFT code (10 atoms): 19 s on 16 vCPUs (AMD EPYC).", "r²SCAN+rVV10 relaxation of a slab in our DFT code, 5 runs (60 to 152 atoms): 79 to 1,157 s each on 16 vCPUs (AMD EPYC).", "r²SCAN+rVV10 single point of a slab in our DFT code, 5 runs (60 to 152 atoms): 67 to 593 s each on 16 vCPUs (AMD EPYC, Intel Xeon)."]}